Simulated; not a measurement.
{"material": "Pbca PdSe₂(001) on Fddd SrN₆(001)", "family": "junctions of semiconductors and insulators", "design": {"substrate": "SrN6", "film": "PdSe2", "fit": 1}, "method": "One abrupt interface between two stoichiometric slabs in vacuum, at 0 K, with the film strained to the substrate. Indices are on the axes of each space group's standard setting. Each crystal was relaxed beforehand in r²SCAN+rVV10 in VASP. The learned potential PET-MAD ranked its faces and endings, and with D3 chose the arrangement, and but for magnetic metals and some other magnets set the film's thinning and inner displacements and each slab's far face, which DFT holds as they are. r²SCAN+rVV10 in our DFT code (PAW, 480 eV, dipole correction) relaxed up to 6 Å on each side of the interface, and the same atoms of each slab alone, for up to three pairs of endings. The values are those of the pair with the highest work of separation less the cost of its two cuts, which is the potential's less what the bare slabs gain in DFT. Band edges are those of the unstrained bulk crystals in HSE06, plus any spin–orbit shift, lined up by the atoms' potentials in each slab's middle, and followed to the interface along any field there. The spin–orbit shifts of PdSe₂ are HSE06's own, on that build. They're how far the whole zone's edges move, against the mean potential, when the coupling is turned on. The spin–orbit shifts of SrN₆ are from r²SCAN in VASP.", "check_against_measurements": {"summary": "The valence offsets were compared with published measurements on 103 pairs, whatever face was measured, and the conduction offsets on 40, many of them derived from measured gaps. They were 0.91 and 0.93 eV off (root mean square). Half of the valence offsets were within 0.38 eV, but 19 missed by over 1 eV, and the worst by 3.9 eV. Sorted afterwards, those with a face that is said to be made neutral by a partly filled plane, or with a warning of a field, did no better than predicting no change, and those with a gap of over 6 eV were about 1.2 eV off. The work and the dipole are unchecked. About a fifth of the library was added after this comparison: most of its magnets, ordered alloys and semimetals, every crystal of over 24 atoms, and those with Pr, Nd or a noble gas.", "properties": {"valence offset": {"bar": "missed, with a mean error in a change of 0.92 eV, against a bar of 0.35 and 1.76 for predicting no change", "least_change_taken_as_resolved": "0.95 eV"}, "conduction offset": {"bar": "missed, with a mean error in a change of 0.70 eV, against a bar of 0.35 and 1.42 for predicting no change", "least_change_taken_as_resolved": "0.95 eV"}}}, "known_limit": "Our DFT code often warns that a k-mesh, which is shifted off Γ, lacks the crystal's symmetry. For 107 bulk crystals with that warning, the HSE06 gaps were within 0.1 eV of VASP's. Its effect on the slabs is untested.", "warnings": ["Nothing tests how far the two crystals would react in time, or whether this interface could be grown. Other faces, endings or oxygen contents can give very different values."], "caution": "Some of these results are doubtful; see the notes after them.", "substrate": {"formula": "SrN6", "space_group": "Fddd", "lattice_lengths_A": [6.105, 11.567, 11.611], "face": "(001)", "cells_in_the_ending": 1, "outer_planes_before_relaxing": "N₃, Sr at 1.5 Å, N₆ at 2.9 Å (the cut goes through a plane of N₆, and leaves it partly filled, with N₃)", "on_the_relaxed_bare_face": "each element's outermost atom lies at a depth of 0.0 Å for N and 1.6 Å for Sr", "hse06_gap_eV": 4.91, "r2scan_rvv10_gap_without_spin_orbit_coupling_eV": 4.04, "spin_orbit_coupling_included": true, "bare_ionisation_energy_eV": 8.05, "bare_electron_affinity_eV": 3.14}, "film": {"formula": "PdSe2", "space_group": "Pbca", "lattice_lengths_A": [5.777, 5.901, 7.745], "face": "(001)", "cells_in_the_ending": 1, "outer_planes_before_relaxing": "Se₂, Pd₂ at 0.7 Å, Se₂ at 1.4 Å", "on_the_relaxed_bare_face": "each element's outermost atom lies at a depth of 0.0 Å for Se and 0.7 Å for Pd", "note": "The lattice lengths are the unstrained crystal's, and the bare levels the strained film's.", "hse06_gap_eV": 0.6, "r2scan_rvv10_gap_without_spin_orbit_coupling_eV": 0.07, "spin_orbit_coupling_included": true, "bare_ionisation_energy_eV": 5.13, "bare_electron_affinity_eV": 4.53}, "fit": "2 cells of PdSe₂(001) on 2 of SrN₆(001), with [010] along [100], in 70.6 Å² and 170 atoms; the film is strained by +3.5% and +0.1% in the plane and −3.0% along its normal", "values": {"valence_offset_eV": 2.77, "conduction_offset_eV": -1.55, "work_of_separation_J_per_m2": 0.23, "shortest_distance_across_A": 2.97, "interface_dipole_eV": -0.15, "alignment": "straddling (type I), with the lower conduction edge in PdSe₂ and the higher valence edge in PdSe₂"}, "standard_errors": {}, "definitions": {"valence_offset_eV": "The film's valence edge less the substrate's.", "conduction_offset_eV": "The film's conduction edge less the substrate's.", "work_of_separation_J_per_m2": "The energy to part the interface into two relaxed slabs, with the film still strained.", "shortest_distance_across_A": "The shortest distance between an atom of the substrate and one of the film.", "interface_dipole_eV": "How far joining raises the film's levels against the substrate's, from where a common vacuum level puts them."}, "search": ["the learned potential PET-MAD, with D3's dispersion, relaxed 32 placings of 2 pairs of endings, and has a work of separation of 0.21 J/m² for this one", "SrN₆ ends, before relaxing and in one cell of its face, in N₃, Sr at 1.5 Å, N₆ at 2.9 Å (the cut goes through a plane of N₆, and leaves it partly filled, with N₃)", "PdSe₂ ends, before relaxing and in one cell of its face, in Se₂, Pd₂ at 0.7 Å, Se₂ at 1.4 Å"], "other_endings": ["in the same DFT with SrN₆ ending in another arrangement of the same planes, which ranks 0.06 J/m² behind: valence offset +2.51 eV, conduction offset −1.80 eV, dipole +0.09 eV and work of separation 0.21 J/m², with a bare ionisation energy of 7.55 eV for SrN₆ and Se–N nearest across (its joined cell's furthest atom, of N, moved 1.06 Å; less sure, for next to no gap in the joined cell and states deep in a bare slab's gap)"], "bonding": "shortest distance across 2.97 Å (Pd–N, the film's atom first); contacts within 1.17 times their covalent radii and 0.7 Å of both atoms' shortest: none", "structure": {"cell_A": [[6.105, 0.0, 0.0], [0.0, 11.567, 0.0], [0.0, 0.0, 56.0]], "symbols": "N N N Sr N N N N N N Sr N N N N N N Sr N N N N N N Sr N N N N N N Sr N N N N N N Sr N N N N N N Sr N N N N N N Sr N N N N N N Sr N N N N N N Sr N N N N N N Sr N N N N N N Sr N N N N N N Sr N N N N N N Sr N N N Se Se Pd Pd Se Se Se Se Pd Pd Se Se Se Se Pd Pd Se Se Se Se Pd Pd Se Se Se Se Pd Pd Se Se Se Se Pd Pd Se Se Se Se Pd Pd Se Se Se Se Pd Pd Se Se Se Se Pd Pd Se Se Se Se Pd Pd Se Se Se Se Pd Pd Se Se Se Se Pd Pd Se Se", "substrate_atoms": 98, "positions_from_the_learned_potential_A": [[3.04, 11.55, 6.66], [4.94, 5.6, 6.65], [4.2, 0.14, 6.66], [6.1, 0.01, 8.27], [2.16, 0.76, 9.69], [0.89, 5.03, 9.7], [3.05, 0.0, 9.71], [4.58, 2.9, 9.58], [5.5, 2.19, 9.6], [3.65, 3.61, 9.6], [1.52, 2.89, 11.15], [5.47, 3.66, 12.57], [3.69, 2.12, 12.57], [4.58, 2.89, 12.59], [6.1, 0.0, 12.59], [2.16, 5.01, 12.61], [0.89, 0.77, 12.61], [3.05, 0.0, 14.04], [5.22, 0.77, 15.48], [3.94, 5.01, 15.48], [6.1, 0.0, 15.49], [1.53, 2.89, 15.49], [2.41, 2.12, 15.51], [0.64, 3.66, 15.51], [4.58, 2.89, 16.94], [2.41, 3.66, 18.38], [0.64, 2.12, 18.38], [1.53, 2.89, 18.39], [3.05, 0.0, 18.4], [5.22, 5.01, 18.41], [3.94, 0.77, 18.41], [6.1, 0.0, 19.85], [2.16, 0.77, 21.28], [0.89, 5.01, 21.28], [3.05, 0.0, 21.3], [4.58, 2.89, 21.3], [5.47, 2.12, 21.32], [3.69, 3.66, 21.32], [1.54, 2.89, 22.73], [5.54, 3.55, 24.34], [3.64, 2.19, 24.4], [4.59, 2.87, 24.38], [6.1, 11.56, 24.08], [2.11, 5.06, 24.19], [0.93, 0.69, 24.05], [3.02, 11.53, 25.6], [4.89, 10.98, 27.24], [4.06, 5.08, 27.04], [5.99, 11.36, 27.14], [6.1, 5.76, 6.66], [1.89, 11.39, 6.65], [1.15, 5.92, 6.66], [3.05, 5.79, 8.27], [5.21, 6.54, 9.69], [3.94, 10.82, 9.7], [6.1, 5.79, 9.71], [1.52, 8.68, 9.58], [2.45, 7.97, 9.6], [0.6, 9.4, 9.6], [4.58, 8.68, 11.15], [2.41, 9.45, 12.57], [0.64, 7.9, 12.57], [1.53, 8.68, 12.59], [3.05, 5.78, 12.59], [5.22, 10.8, 12.61], [3.94, 6.56, 12.61], [6.1, 5.78, 14.04], [2.16, 6.56, 15.48], [0.89, 10.8, 15.48], [3.05, 5.78, 15.49], [4.58, 8.68, 15.49], [5.47, 7.9, 15.51], [3.69, 9.45, 15.51], [1.53, 8.68, 16.94], [5.47, 9.45, 18.38], [3.69, 7.9, 18.38], [4.58, 8.68, 18.39], [6.1, 5.78, 18.4], [2.16, 10.8, 18.41], [0.89, 6.56, 18.41], [3.05, 5.78, 19.85], [5.22, 6.56, 21.28], [3.94, 10.8, 21.28], [6.1, 5.78, 21.3], [1.53, 8.68, 21.3], [2.41, 7.9, 21.32], [0.64, 9.45, 21.32], [4.56, 8.67, 22.74], [2.43, 9.33, 24.36], [0.54, 7.96, 24.35], [1.49, 8.65, 24.37], [3.03, 5.78, 24.19], [5.16, 10.87, 24.13], [3.95, 6.5, 24.21], [6.08, 5.75, 25.65], [1.99, 6.18, 27.14], [0.98, 0.18, 27.07], [3.03, 5.63, 27.08], [4.53, 10.62, 49.35], [1.47, 0.67, 49.34], [5.28, 1.28, 48.6], [2.23, 4.22, 48.6], [6.01, 3.55, 47.98], [2.95, 1.95, 47.98], [6.03, 0.66, 45.6], [2.97, 10.63, 45.6], [5.29, 4.2, 44.93], [2.24, 1.3, 44.93], [4.55, 1.95, 44.25], [1.5, 3.56, 44.24], [4.55, 10.63, 41.86], [1.51, 0.67, 41.87], [5.29, 1.3, 41.18], [2.24, 4.2, 41.18], [6.03, 3.54, 40.49], [2.97, 1.94, 40.48], [6.03, 0.65, 38.1], [2.96, 10.61, 38.12], [5.29, 4.2, 37.42], [2.24, 1.3, 37.42], [4.55, 1.95, 36.73], [1.5, 3.56, 36.73], [4.55, 10.63, 34.35], [1.51, 0.67, 34.36], [5.29, 1.3, 33.66], [2.24, 4.2, 33.67], [6.03, 3.55, 33.0], [2.98, 1.95, 32.99], [6.02, 0.66, 30.6], [2.98, 10.63, 30.63], [5.3, 4.18, 29.98], [2.24, 1.31, 29.98], [4.54, 1.97, 29.26], [1.49, 3.53, 29.25], [4.53, 4.84, 49.35], [1.47, 6.45, 49.34], [5.28, 7.07, 48.6], [2.23, 10.01, 48.6], [6.01, 9.34, 47.98], [2.95, 7.73, 47.98], [6.03, 6.44, 45.6], [2.97, 4.84, 45.6], [5.29, 9.98, 44.93], [2.24, 7.09, 44.93], [4.55, 7.74, 44.25], [1.5, 9.34, 44.24], [4.55, 4.85, 41.86], [1.51, 6.45, 41.87], [5.29, 7.09, 41.18], [2.24, 9.98, 41.18], [6.03, 9.32, 40.49], [2.97, 7.73, 40.48], [6.03, 6.43, 38.1], [2.96, 4.83, 38.12], [5.29, 9.98, 37.42], [2.24, 7.09, 37.42], [4.55, 7.74, 36.73], [1.5, 9.34, 36.73], [4.55, 4.85, 34.35], [1.51, 6.45, 34.36], [5.29, 7.09, 33.66], [2.24, 9.98, 33.67], [6.03, 9.34, 33.0], [2.98, 7.74, 32.99], [6.04, 6.43, 30.62], [2.97, 4.83, 30.61], [5.3, 9.96, 29.99], [2.25, 7.09, 29.99], [4.56, 7.73, 29.27], [1.51, 9.32, 29.28]], "relaxed_positions_A": [[3.04, 11.55, 6.66], [4.94, 5.6, 6.65], [4.2, 0.14, 6.66], [6.1, 0.01, 8.27], [2.16, 0.76, 9.69], [0.89, 5.03, 9.7], [3.05, 0.0, 9.71], [4.58, 2.9, 9.58], [5.5, 2.19, 9.6], [3.65, 3.61, 9.6], [1.52, 2.89, 11.15], [5.47, 3.66, 12.57], [3.69, 2.12, 12.57], [4.58, 2.89, 12.59], [6.1, 0.0, 12.59], [2.16, 5.01, 12.61], [0.89, 0.77, 12.61], [3.05, 0.0, 14.04], [5.22, 0.77, 15.48], [3.94, 5.01, 15.48], [6.1, 0.0, 15.49], [1.53, 2.89, 15.49], [2.41, 2.12, 15.51], [0.64, 3.66, 15.51], [4.58, 2.89, 16.94], [2.41, 3.66, 18.38], [0.64, 2.12, 18.38], [1.53, 2.89, 18.39], [3.05, 0.0, 18.4], [5.22, 5.01, 18.41], [3.94, 0.77, 18.41], [6.1, 0.0, 19.85], [2.16, 0.77, 21.28], [0.89, 5.01, 21.28], [3.05, 0.0, 21.3], [4.58, 2.89, 21.3], [5.47, 2.12, 21.32], [3.69, 3.66, 21.32], [1.54, 2.91, 22.75], [5.53, 3.61, 24.28], [3.65, 2.22, 24.36], [4.59, 2.92, 24.34], [6.1, 11.59, 24.05], [2.12, 5.07, 24.14], [0.92, 0.73, 24.03], [3.02, 11.58, 25.63], [4.86, 10.93, 27.21], [4.07, 5.01, 26.99], [5.97, 11.29, 27.09], [6.1, 5.76, 6.66], [1.89, 11.39, 6.65], [1.15, 5.92, 6.66], [3.05, 5.79, 8.27], [5.21, 6.54, 9.69], [3.94, 10.82, 9.7], [6.1, 5.79, 9.71], [1.52, 8.68, 9.58], [2.45, 7.97, 9.6], [0.6, 9.4, 9.6], [4.58, 8.68, 11.15], [2.41, 9.45, 12.57], [0.64, 7.9, 12.57], [1.53, 8.68, 12.59], [3.05, 5.78, 12.59], [5.22, 10.8, 12.61], [3.94, 6.56, 12.61], [6.1, 5.78, 14.04], [2.16, 6.56, 15.48], [0.89, 10.8, 15.48], [3.05, 5.78, 15.49], [4.58, 8.68, 15.49], [5.47, 7.9, 15.51], [3.69, 9.45, 15.51], [1.53, 8.68, 16.94], [5.47, 9.45, 18.38], [3.69, 7.9, 18.38], [4.58, 8.68, 18.39], [6.1, 5.78, 18.4], [2.16, 10.8, 18.41], [0.89, 6.56, 18.41], [3.05, 5.78, 19.85], [5.22, 6.56, 21.28], [3.94, 10.8, 21.28], [6.1, 5.78, 21.3], [1.53, 8.68, 21.3], [2.41, 7.9, 21.32], [0.64, 9.45, 21.32], [4.57, 8.68, 22.76], [2.43, 9.39, 24.32], [0.56, 7.98, 24.33], [1.5, 8.68, 24.34], [3.03, 5.81, 24.15], [5.17, 10.88, 24.09], [3.95, 6.54, 24.19], [6.08, 5.78, 25.68], [2.03, 6.15, 27.09], [0.97, 0.08, 27.03], [3.05, 5.58, 27.03], [4.53, 10.6, 49.34], [1.47, 0.64, 49.34], [5.28, 1.26, 48.59], [2.23, 4.2, 48.59], [6.01, 3.53, 47.97], [2.95, 1.93, 47.97], [6.02, 0.64, 45.59], [2.97, 10.6, 45.59], [5.28, 4.17, 44.92], [2.24, 1.28, 44.93], [4.55, 1.93, 44.24], [1.5, 3.54, 44.23], [4.55, 10.61, 41.85], [1.51, 0.65, 41.86], [5.29, 1.28, 41.17], [2.24, 4.18, 41.17], [6.03, 3.52, 40.49], [2.97, 1.92, 40.47], [6.03, 0.63, 38.09], [2.96, 10.59, 38.11], [5.28, 4.17, 37.41], [2.24, 1.28, 37.41], [4.55, 1.93, 36.73], [1.5, 3.54, 36.72], [4.55, 10.61, 34.34], [1.51, 0.65, 34.35], [5.29, 1.28, 33.66], [2.24, 4.18, 33.66], [6.03, 3.53, 32.98], [2.98, 1.94, 32.97], [6.02, 0.64, 30.58], [2.98, 10.6, 30.6], [5.29, 4.16, 29.95], [2.23, 1.28, 29.94], [4.52, 1.95, 29.22], [1.47, 3.5, 29.22], [4.53, 4.82, 49.34], [1.47, 6.43, 49.34], [5.28, 7.04, 48.59], [2.23, 9.99, 48.59], [6.01, 9.31, 47.97], [2.95, 7.71, 47.97], [6.02, 6.42, 45.59], [2.97, 4.82, 45.59], [5.28, 9.96, 44.92], [2.24, 7.07, 44.93], [4.55, 7.72, 44.24], [1.5, 9.32, 44.23], [4.55, 4.83, 41.85], [1.51, 6.43, 41.86], [5.29, 7.06, 41.17], [2.24, 9.96, 41.17], [6.03, 9.3, 40.49], [2.97, 7.71, 40.47], [6.03, 6.41, 38.09], [2.96, 4.81, 38.11], [5.28, 9.96, 37.41], [2.24, 7.07, 37.41], [4.55, 7.72, 36.73], [1.5, 9.32, 36.72], [4.55, 4.83, 34.34], [1.51, 6.43, 34.35], [5.29, 7.06, 33.66], [2.24, 9.96, 33.66], [6.03, 9.31, 32.98], [2.98, 7.72, 32.97], [6.04, 6.41, 30.6], [2.97, 4.79, 30.58], [5.3, 9.94, 29.98], [2.24, 7.06, 29.97], [4.55, 7.72, 29.24], [1.49, 9.27, 29.26]], "largest_force_eV_per_A": 0.043}, "notes_on_the_results": {"warnings": ["SrN₆'s bare levels, and so the dipole, are those of its partly filled plane, and may be far from a real surface's. So may the line-up, where the crystals hardly bond.", "Alone, the slab of PdSe₂ has states deep in its gap, as a face that isn't fully reconstructed does. Its bare levels, the dipole and the work may therefore be far from a real surface's, and so may the line-up where the crystals hardly bond.", "The joined cell has next to no gap in r²SCAN, so the offsets depend on how the states there are filled.", "The joined cell has rearranged, moving an atom of N in SrN₆ by 1.5 Å, and another search could end elsewhere.", "The comparison with measurements had no search of the whole zone, and took every spin–orbit shift from r²SCAN, so it doesn't test how the edges of PdSe₂ are found here."]}, "run_times": ["structure search with the learned potential PET-MAD and D3 (170 atoms): 706 s on 16 vCPUs (AMD EPYC).", "r²SCAN+rVV10 potentials and edges of a bulk crystal in our DFT code, 2 runs (12 to 14 atoms): 7 s each on 16 vCPUs (AMD EPYC).", "HSE06 band edges of a bulk crystal in our DFT code, 2 runs (12 to 14 atoms): 13 to 19 s each on 16 vCPUs (AMD EPYC).", "r²SCAN+rVV10 relaxation of a slab in our DFT code, 5 runs (72 to 170 atoms): 63 to 1,897 s each on 16 vCPUs (AMD EPYC, Intel Xeon).", "r²SCAN+rVV10 single point of a slab in our DFT code, 5 runs (72 to 170 atoms): 31 to 498 s each on 16 vCPUs (AMD EPYC, Intel Xeon).", "HSE06 band edges of SrN₆, at listed points and over the zone, in our DFT code (14 atoms): 21 s on 16 vCPUs (AMD EPYC).", "HSE06 band edges of PdSe₂, at listed points and over the zone, in our DFT code (12 atoms): 21 s on 16 vCPUs (AMD EPYC).", "HSE06 band edges of PdSe₂ over the zone, without and with spin–orbit coupling, each started from r²SCAN, in our DFT code (12 atoms): 339 s on 16 vCPUs (Intel Xeon)."]}